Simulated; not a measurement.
{"material": "Pm-3m LaAlO₃(110) on F-43m SiC(110)", "family": "junctions of semiconductors and insulators", "design": {"substrate": "SiC", "film": "LaAlO3 Pm-3m", "fit": 1}, "method": "One abrupt interface between two stoichiometric slabs in vacuum, at 0 K, with the film strained to the substrate. Indices are on the axes of each space group's standard setting. Each crystal was relaxed beforehand in r²SCAN+rVV10 in VASP. The learned potential PET-MAD ranked its faces and endings, and with D3 chose the arrangement, and but for magnetic metals and some other magnets set the film's thinning and inner displacements and each slab's far face, which DFT holds as they are. r²SCAN+rVV10 in our DFT code (PAW, 480 eV, dipole correction) relaxed up to 6 Å on each side of the interface, and the same atoms of each slab alone, for up to three pairs of endings. The values are those of the pair with the highest work of separation less the cost of its two cuts, which is the potential's less what the bare slabs gain in DFT. Band edges are those of the unstrained bulk crystals in HSE06, plus any spin–orbit shift from r²SCAN in VASP, lined up by the atoms' potentials in each slab's middle, and followed to the interface along any field there.", "check_against_measurements": {"summary": "The valence offsets were compared with published measurements on 103 pairs, whatever face was measured, and the conduction offsets on 40, many of them derived from measured gaps. They were 0.91 and 0.93 eV off (root mean square). Half of the valence offsets were within 0.38 eV, but 19 missed by over 1 eV, and the worst by 3.9 eV. Sorted afterwards, those with a face that is said to be made neutral by a partly filled plane, or with a warning of a field, did no better than predicting no change, and those with a gap of over 6 eV were about 1.2 eV off. The work and the dipole are unchecked. About a fifth of the library was added after this comparison: most of its magnets, ordered alloys and semimetals, every crystal of over 24 atoms, and those with Pr, Nd or a noble gas.", "properties": {"valence offset": {"bar": "missed, with a mean error in a change of 0.92 eV, against a bar of 0.35 and 1.76 for predicting no change", "least_change_taken_as_resolved": "0.95 eV"}, "conduction offset": {"bar": "missed, with a mean error in a change of 0.70 eV, against a bar of 0.35 and 1.42 for predicting no change", "least_change_taken_as_resolved": "0.95 eV"}}}, "known_limit": "Our DFT code often warns that a k-mesh, which is shifted off Γ, lacks the crystal's symmetry. For 107 bulk crystals with that warning, the HSE06 gaps were within 0.1 eV of VASP's. Its effect on the slabs is untested.", "warnings": ["Nothing tests how far the two crystals would react in time, or whether this interface could be grown. Other faces, endings or oxygen contents can give very different values."], "caution": "Some of these results are doubtful; see the notes after them.", "substrate": {"formula": "SiC", "space_group": "F-43m", "lattice_lengths_A": [4.35, 4.35, 4.35], "face": "(110)", "cells_in_the_ending": 1, "outer_planes_before_relaxing": "SiC, SiC at 1.5 Å", "on_the_relaxed_bare_face": "each element's outermost atom lies at a depth of 0.0 Å for C and 0.2 Å for Si", "hse06_gap_eV": 2.22, "r2scan_rvv10_gap_without_spin_orbit_coupling_eV": 1.68, "spin_orbit_coupling_included": false, "bare_ionisation_energy_eV": 6.72, "bare_electron_affinity_eV": 4.5}, "film": {"formula": "LaAlO3", "space_group": "Pm-3m", "lattice_lengths_A": [3.775, 3.775, 3.775], "face": "(110)", "cells_in_the_ending": 1, "outer_planes_before_relaxing": "O, LaAlO at 1.3 Å, O₂ at 2.7 Å (the cut goes through a plane of O₂, and leaves it partly filled, with O)", "on_the_relaxed_bare_face": "each element's outermost atom lies at a depth of 0.0 Å for O, 0.9 Å for La and 1.1 Å for Al", "note": "The lattice lengths are the unstrained crystal's, and the bare levels the strained film's.", "hse06_gap_eV": 4.87, "r2scan_rvv10_gap_without_spin_orbit_coupling_eV": 4.0, "spin_orbit_coupling_included": true, "bare_ionisation_energy_eV": 7.53, "bare_electron_affinity_eV": 2.67}, "fit": "2 cells of LaAlO₃(110) on 3 of SiC(110), with [1-10] along [1-1-2], in 40.1 Å² and 142 atoms; the film is strained by −0.2% and −0.2% in the plane and +0.2% along its normal", "values": {"valence_offset_eV": -2.81, "conduction_offset_eV": -0.16, "work_of_separation_J_per_m2": 3.16, "shortest_distance_across_A": 1.68, "interface_dipole_eV": -1.99, "alignment": "staggered (type II), with the lower conduction edge in LaAlO₃ and the higher valence edge in SiC"}, "standard_errors": {}, "definitions": {"valence_offset_eV": "The film's valence edge less the substrate's.", "conduction_offset_eV": "The film's conduction edge less the substrate's.", "work_of_separation_J_per_m2": "The energy to part the interface into two relaxed slabs, with the film still strained.", "shortest_distance_across_A": "The shortest distance between an atom of the substrate and one of the film.", "interface_dipole_eV": "How far joining raises the film's levels against the substrate's, from where a common vacuum level puts them."}, "search": ["the learned potential PET-MAD, with D3's dispersion, relaxed 32 placings, and has a work of separation of 3.25 J/m² for this one", "SiC ends, before relaxing and in one cell of its face, in SiC, SiC at 1.5 Å", "LaAlO₃ ends, before relaxing and in one cell of its face, in O, LaAlO at 1.3 Å, O₂ at 2.7 Å (the cut goes through a plane of O₂, and leaves it partly filled, with O)"], "other_endings": [], "bonding": "shortest distance across 1.68 Å (O–Si, the film's atom first); contacts within 1.17 times their covalent radii and 0.7 Å of both atoms' shortest: O–Si 7.5 per nm² at 1.68–1.82 Å, La–C 5.0 per nm² at 2.45–2.96 Å", "structure": {"cell_A": [[3.076, 4.35, 0.0], [-6.152, 4.35, 0.0], [0.0, 0.0, 50.4]], "symbols": "Si C Si C Si C Si C Si C Si C Si C Si C Si C Si C Si C Si C Si C Si C Si C Si C Si C Si C Si C Si C Si C Si C Si C Si C Si C Si C Si C Si C Si C Si C Si C Si C Si C Si C Si C Si C O La Al O O O La Al O O O La Al O O O La Al O O O La Al O O O La Al O O O La Al O O O La Al O O O La Al O O O La Al O O O La Al O O O La Al O O O La Al O O O La Al O O", "substrate_atoms": 72, "positions_from_the_learned_potential_A": [[-1.54, 6.3, 7.32], [-3.08, 5.48, 7.08], [-3.08, 4.35, 8.55], [-4.62, 3.29, 8.59], [-1.54, 6.52, 10.16], [-3.08, 5.43, 10.13], [-3.08, 4.35, 11.67], [-4.62, 3.27, 11.67], [-1.54, 6.53, 13.21], [-3.08, 5.44, 13.21], [-3.08, 4.35, 14.75], [-1.54, 7.61, 14.75], [-1.54, 6.53, 16.28], [-3.08, 5.44, 16.28], [-3.08, 4.35, 17.82], [-1.54, 7.61, 17.82], [-1.54, 6.53, 19.37], [-3.08, 5.43, 19.35], [-3.08, 4.33, 20.88], [-1.55, 7.6, 20.92], [-1.57, 6.51, 22.5], [-3.08, 5.4, 22.4], [-3.15, 4.25, 23.86], [-1.59, 7.57, 24.05], [-4.62, 6.3, 7.32], [-0.0, 1.13, 7.08], [-0.0, 0.0, 8.55], [1.54, 3.29, 8.59], [-4.62, 6.52, 10.16], [-0.0, 1.08, 10.13], [-0.0, 0.0, 11.67], [1.54, 3.27, 11.67], [-4.61, 6.53, 13.21], [0.0, 1.09, 13.21], [-6.15, 4.35, 14.75], [1.54, 3.26, 14.75], [1.54, 2.18, 16.28], [0.0, 1.09, 16.28], [-6.15, 4.35, 17.82], [1.54, 3.26, 17.82], [-4.61, 6.52, 19.35], [0.0, 1.09, 19.36], [3.07, 4.35, 20.9], [1.54, 3.26, 20.86], [-4.59, 6.51, 22.4], [0.01, 1.12, 22.45], [-3.08, 8.64, 23.89], [1.57, 3.29, 23.79], [-1.54, 1.95, 7.32], [-0.0, 5.48, 7.08], [-0.0, 4.35, 8.55], [-1.54, 3.29, 8.59], [-1.54, 2.17, 10.16], [-0.0, 5.43, 10.13], [-0.0, 4.35, 11.67], [-1.54, 3.27, 11.67], [-1.54, 2.18, 13.21], [0.0, 5.44, 13.21], [0.0, 4.35, 14.75], [-1.54, 3.26, 14.75], [-1.54, 2.18, 16.28], [0.0, 5.44, 16.28], [0.0, 4.35, 17.82], [-1.54, 3.26, 17.82], [-1.53, 2.18, 19.37], [-0.0, 5.45, 19.35], [0.01, 4.36, 20.87], [-1.53, 3.26, 20.92], [-1.53, 2.2, 22.5], [-0.0, 5.48, 22.4], [0.08, 4.27, 23.78], [-1.51, 3.3, 24.12], [-0.61, 3.25, 43.32], [1.47, 2.94, 42.35], [-1.48, 2.03, 42.25], [-0.11, 0.7, 42.42], [0.71, 5.12, 41.1], [-0.86, 2.9, 40.79], [-0.04, 0.8, 39.61], [-0.03, 4.08, 39.63], [1.52, 3.01, 39.63], [-0.76, 3.04, 38.22], [0.77, 5.2, 38.34], [1.51, 2.99, 36.95], [-1.57, 1.91, 36.95], [-0.03, 0.82, 36.95], [0.74, 5.17, 35.62], [-0.8, 2.99, 35.62], [-0.03, 0.82, 34.28], [-0.03, 4.08, 34.28], [1.51, 2.99, 34.28], [-0.8, 2.99, 32.94], [0.74, 5.17, 32.94], [1.51, 2.99, 31.6], [-1.57, 1.91, 31.6], [-0.03, 0.82, 31.6], [0.68, 5.16, 30.29], [-0.85, 2.97, 30.17], [-0.06, 0.82, 28.97], [0.03, 4.08, 28.9], [1.51, 2.99, 29.06], [-0.61, 2.96, 27.33], [0.97, 5.15, 27.65], [1.52, 2.94, 26.23], [-1.66, 2.01, 26.03], [-0.01, 0.7, 25.54], [0.4, 5.13, 25.18], [-3.69, 5.43, 43.32], [-1.6, 5.12, 42.35], [-4.55, 4.21, 42.25], [-3.19, 2.87, 42.42], [-2.37, 7.3, 41.1], [-3.93, 5.08, 40.79], [-3.12, 2.98, 39.61], [-3.1, 6.26, 39.63], [-1.56, 5.18, 39.63], [-3.84, 5.22, 38.22], [-2.31, 7.38, 38.34], [-1.57, 5.17, 36.95], [-4.64, 4.08, 36.95], [-3.1, 2.99, 36.95], [-2.33, 7.34, 35.62], [-3.87, 5.17, 35.62], [-3.1, 2.99, 34.28], [-3.1, 6.26, 34.28], [-1.57, 5.17, 34.28], [-3.87, 5.17, 32.94], [-2.33, 7.34, 32.94], [-1.57, 5.17, 31.6], [-4.64, 4.08, 31.6], [-3.1, 2.99, 31.6], [-2.28, 7.36, 30.18], [-3.81, 5.17, 30.29], [-3.09, 2.99, 28.99], [-3.16, 6.26, 28.92], [-1.57, 5.16, 28.81], [-4.12, 5.19, 27.66], [-2.5, 7.36, 27.4], [-1.53, 5.24, 26.38], [-4.54, 4.06, 26.2], [-3.11, 3.0, 26.59], [-3.49, 5.24, 25.19]], "relaxed_positions_A": [[-1.54, 6.3, 7.32], [-3.08, 5.48, 7.08], [-3.08, 4.35, 8.55], [-4.62, 3.29, 8.59], [-1.54, 6.52, 10.16], [-3.08, 5.43, 10.13], [-3.08, 4.35, 11.67], [-4.62, 3.27, 11.67], [-1.54, 6.53, 13.21], [-3.08, 5.44, 13.21], [-3.08, 4.35, 14.75], [-1.54, 7.61, 14.75], [-1.54, 6.53, 16.28], [-3.08, 5.44, 16.28], [-3.08, 4.35, 17.82], [-1.54, 7.61, 17.82], [-1.55, 6.52, 19.37], [-3.08, 5.43, 19.36], [-3.08, 4.32, 20.88], [-1.55, 7.6, 20.93], [-1.57, 6.5, 22.5], [-3.08, 5.39, 22.41], [-3.15, 4.26, 23.87], [-1.59, 7.57, 24.06], [-4.62, 6.3, 7.32], [-0.0, 1.13, 7.08], [-0.0, 0.0, 8.55], [1.54, 3.29, 8.59], [-4.62, 6.52, 10.16], [-0.0, 1.08, 10.13], [-0.0, 0.0, 11.67], [1.54, 3.27, 11.67], [-4.61, 6.53, 13.21], [0.0, 1.09, 13.21], [-6.15, 4.35, 14.75], [1.54, 3.26, 14.75], [1.54, 2.18, 16.28], [0.0, 1.09, 16.28], [-6.15, 4.35, 17.82], [1.54, 3.26, 17.82], [-4.61, 6.52, 19.35], [0.0, 1.09, 19.37], [3.07, 4.35, 20.9], [1.54, 3.25, 20.87], [-4.59, 6.51, 22.41], [0.01, 1.12, 22.46], [-3.08, 8.64, 23.9], [1.57, 3.28, 23.82], [-1.54, 1.95, 7.32], [-0.0, 5.48, 7.08], [-0.0, 4.35, 8.55], [-1.54, 3.29, 8.59], [-1.54, 2.17, 10.16], [-0.0, 5.43, 10.13], [-0.0, 4.35, 11.67], [-1.54, 3.27, 11.67], [-1.54, 2.18, 13.21], [0.0, 5.44, 13.21], [0.0, 4.35, 14.75], [-1.54, 3.26, 14.75], [-1.54, 2.18, 16.28], [0.0, 5.44, 16.28], [0.0, 4.35, 17.82], [-1.54, 3.26, 17.82], [-1.53, 2.17, 19.37], [-0.0, 5.45, 19.36], [0.01, 4.36, 20.88], [-1.53, 3.26, 20.93], [-1.53, 2.2, 22.51], [-0.0, 5.48, 22.41], [0.08, 4.28, 23.79], [-1.5, 3.32, 24.13], [-0.62, 3.22, 43.36], [1.46, 2.91, 42.39], [-1.49, 2.0, 42.28], [-0.12, 0.67, 42.46], [0.7, 5.09, 41.14], [-0.87, 2.87, 40.83], [-0.05, 0.77, 39.64], [-0.04, 4.05, 39.67], [1.51, 2.98, 39.66], [-0.77, 3.01, 38.26], [0.76, 5.17, 38.37], [1.5, 2.96, 36.99], [-1.58, 1.87, 36.99], [-0.04, 0.79, 36.99], [0.73, 5.14, 35.65], [-0.81, 2.96, 35.65], [-0.04, 0.79, 34.31], [-0.04, 4.05, 34.31], [1.5, 2.96, 34.31], [-0.81, 2.96, 32.97], [0.73, 5.14, 32.97], [1.5, 2.96, 31.64], [-1.58, 1.87, 31.64], [-0.04, 0.79, 31.64], [0.66, 5.12, 30.35], [-0.87, 2.94, 30.21], [-0.07, 0.79, 28.97], [0.02, 4.05, 28.93], [1.5, 2.96, 29.12], [-0.62, 2.92, 27.38], [0.95, 5.13, 27.7], [1.51, 2.92, 26.24], [-1.66, 2.01, 26.03], [-0.01, 0.69, 25.56], [0.4, 5.12, 25.21], [-3.7, 5.4, 43.36], [-1.61, 5.09, 42.39], [-4.56, 4.17, 42.28], [-3.2, 2.84, 42.46], [-2.38, 7.27, 41.14], [-3.94, 5.05, 40.83], [-3.13, 2.94, 39.64], [-3.11, 6.23, 39.67], [-1.57, 5.15, 39.66], [-3.85, 5.18, 38.26], [-2.32, 7.35, 38.37], [-1.58, 5.14, 36.99], [-4.65, 4.05, 36.99], [-3.11, 2.96, 36.99], [-2.35, 7.31, 35.65], [-3.88, 5.14, 35.65], [-3.11, 2.96, 34.31], [-3.11, 6.22, 34.31], [-1.58, 5.14, 34.31], [-3.88, 5.14, 32.97], [-2.35, 7.31, 32.97], [-1.58, 5.14, 31.64], [-4.65, 4.05, 31.64], [-3.11, 2.96, 31.64], [-2.29, 7.32, 30.23], [-3.81, 5.15, 30.35], [-3.1, 2.96, 29.0], [-3.17, 6.23, 28.95], [-1.58, 5.13, 28.86], [-4.13, 5.16, 27.7], [-2.51, 7.34, 27.45], [-1.53, 5.21, 26.41], [-4.54, 4.04, 26.22], [-3.11, 2.98, 26.62], [-3.49, 5.23, 25.22]], "largest_force_eV_per_A": 0.117}, "notes_on_the_results": {"warnings": ["Alone, the slab of SiC has states deep in its gap, as a face that isn't fully reconstructed does. Its bare levels, the dipole and the work may therefore be far from a real surface's, and so may the line-up where the crystals hardly bond.", "LaAlO₃'s bare levels, and so the dipole, are those of its partly filled plane, and may be far from a real surface's. So may the line-up, where the crystals hardly bond.", "The joined cell has rearranged, moving an atom of O in LaAlO₃ by 2.5 Å, and another search could end elsewhere.", "Alone, the slab of LaAlO₃ has rearranged, moving an atom of O by 2.3 Å, much as in the joined cell. Its bare levels are that slab's, and the work is measured against it."]}, "run_times": ["structure search with the learned potential PET-MAD and D3 (142 atoms): 530 s on 16 vCPUs (Intel Xeon).", "r²SCAN+rVV10 potentials and edges of a bulk crystal in our DFT code, 2 runs (2 to 5 atoms): 4 to 6 s each on 16 vCPUs (AMD EPYC, Intel Xeon).", "HSE06 band edges of a bulk crystal in our DFT code, 2 runs (2 to 5 atoms): 5 to 8 s each on 16 vCPUs (AMD EPYC, Intel Xeon).", "r²SCAN+rVV10 relaxation of a slab in our DFT code, 3 runs (70 to 142 atoms): 43 to 374 s each on 16 vCPUs (AMD EPYC, Intel Xeon).", "r²SCAN+rVV10 single point of a slab in our DFT code, 3 runs (70 to 142 atoms): 22 to 105 s each on 16 vCPUs (AMD EPYC)."]}